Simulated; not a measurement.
{"formula": "Ba4Cr2TaS9", "space_group": "P321", "property": "effective masses", "method": {"name": "r²SCAN without spin–orbit coupling or phonons, as the bare bands' conductivity masses, averaged over each edge's carriers at 300 K", "program": "The DFT code and BoltzTraP2 26.3.1", "known_error": "We have no test on magnets, whose masses depend strongly on the functional."}, "notes": ["A carrier's mass is the harmonic mean over directions.", "The distance to the next band is the least at one k-point, among the states within 0.1 eV of the edge.", "A density-of-states mass is that of one band with both spins which would hold as many carriers.", "Spin–orbit coupling on its heavy atoms can change the masses markedly.", "The moments are held in their order, which a real crystal may have lost at 300 K. Another order, even of nearly the same energy, can halve or double a heavy mass.", "Coordinates of k are in the reciprocal axes of the conventional cell.", "The remaining notes are on the crystal's structure and ground state.", "r²SCAN can choose the wrong magnetic order, or give one to a crystal that really has none."], "caution": "Some of these results are doubtful; see the notes after them.", "structure": {"cell": {"a": 11.974, "c": 9.35}, "sites": [["Ba", "3e", 0.3789, 0, 0], ["Ba", "3f", 0.3156, 0, 0.5], ["Ba", "6g", 0.0452, 0.7077, 0.2426], ["Cr", "2c", 0, 0, 0.3329], ["Cr", "2d", "1/3", "2/3", 0.1027], ["Cr", "2d", "1/3", "2/3", 0.4379], ["Ta", "1a", 0, 0, 0], ["Ta", "2d", "1/3", "2/3", 0.7525], ["S", "3f", 0.8442, 0, 0.5], ["S", "6g", 0.0148, 0.1646, 0.8248], ["S", "6g", 0.164, 0.5196, 0.2681], ["S", "6g", 0.1883, 0.6877, 0.9405], ["S", "6g", 0.1884, 0.6897, 0.5892]], "relaxed_in": "r²SCAN", "starting_structure": "a guess, made by putting other elements into another crystal's structure, and relaxing or resizing it with learned potentials"}, "values": {"electron_mass_mₑ": 2.6, "electron_masses_by_direction_mₑ": {"in the ab plane": 7.5, "along c": 1.1}, "electron_density_of_states_mass_mₑ": 3.7, "effective_density_of_conduction_states_at_300_K_per_cm3": 1.8e+20, "conduction_bottom_at": "M", "distance_to_the_next_conduction_band_of_its_spin_eV": 0.0, "distance_to_the_conduction_bottom_of_the_other_spin_eV": 0.04, "hole_mass_mₑ": 1.2, "hole_masses_by_direction_mₑ": {"in the ab plane": 30, "along c": 0.42}, "hole_density_of_states_mass_mₑ": 3.6, "effective_density_of_valence_states_at_300_K_per_cm3": 1.7e+20, "valence_top_at": "L", "distance_to_the_next_valence_band_of_its_spin_eV": 0.0, "distance_to_the_valence_top_of_the_other_spin_eV": 1.36}, "ground_state": {"method": "r²SCAN", "program": "dft", "energy_above_hull_meV_per_atom": 0, "magnetic_order": "ferrimagnetic", "kind_of_order_is_decided_in_this_method": false}, "notes_on_the_results": {"notes": ["HSE06 puts the valence top near k = (0, 0, 0.44), so the holes' masses may differ from these.", "The gap of these bands, 0.56 eV, is well under HSE06's, 1.18, but HSE06 can overstate the gaps of such compounds, so either may be the nearer.", "The real crystal may be a metal, without these band edges.", "The remaining notes are on the crystal's structure and ground state.", "The magnetic order is undecided, since the lowest states are too close to rank with confidence.", "Without a U, the gap in r²SCAN of a compound with moments on an open d shell can be several times too narrow."]}, "run_times": {"this_property": ["r²SCAN single point with band energies, 8 runs (48 atoms, 48 k-points, spin-polarised): from 84 s (bands at 12 k-points) to 9.2 min (bands at 160 k-points) on 16 vCPUs (AMD EPYC), summing to 53 min.", "BoltzTraP2, band interpolation and Boltzmann transport (48 atoms, 18 bands, 282 irreducible k-points): 9 s on 4 vCPUs (Intel Xeon).", "Together these used 14 vCPU-hours."]}}